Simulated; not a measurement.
{"formula": "ZrAtBr2", "space_group": "Ama2", "property": "band gap", "method": {"name": "HSE06, without phonons or spin–orbit coupling", "program": "dft", "known_error": "We have no test on such magnets, and in our tests on 44 magnetic insulators of 3d metals HSE06 missed the measured gap by 0.7 eV on average."}, "notes": ["Whether the gap is direct is judged in the zone of the magnetic cell, which is twice as large as the crystal's primitive cell and folds its bands.", "HSE06 with spin–orbit coupling isn't set up here for magnets.", "Spin–orbit coupling, which is left out, may change this gap.", "The remaining notes are on the crystal's structure and ground state.", "Nearly all the compounds of At from which the hull is built are copies of like elements' compounds, so a missing competing phase is likelier than usual.", "Spin–orbit coupling, left out unless a result names it, is strong in At. In our r²SCAN tests it raised four astatides' formation energies by 0.2 eV per At atom, lowered KAtF₄'s by as much, and narrowed the astatides' gaps by up to 0.9 eV.", "Without a U, r²SCAN+rVV10 can turn an insulating oxide or halide with moments into a metal.", "r²SCAN+rVV10 can give a metal moments that are too large, or that the real one lacks, and can choose the wrong order."], "caution": "The crystal's structure or ground state is in some doubt; see the notes after the results.", "values": {"band_gap_eV": 0.65, "gap_type": "indirect", "least_direct_gap_eV": 0.85, "band_gap_with_spin_orbit_eV": null, "sizes_of_the_largest_moments_within_atomic_spheres_μB": {"Zr": 0.23}}, "structure": {"cell": {"a": 6.319, "b": 6.817, "c": 12.787}, "sites": [["Zr", "4a", 0, 0, 0], ["At", "4b", 0.25, 0.1969, 0.1679], ["Br", "4b", 0.25, 0.1626, 0.8499], ["Br", "4b", 0.25, 0.1805, 0.4863]], "relaxed_in": "r²SCAN+rVV10", "starting_structure": "a guess, made by putting other elements into another crystal's structure, with its cell estimated from like compounds, by learned potentials and a fit to DFT's volumes"}, "ground_state": {"method": "r²SCAN+rVV10", "program": "dft", "energy_above_hull_meV_per_atom": 9, "band_gap_eV": 0.0, "band_gap_with_spin_orbit_eV": 0.0, "magnetic_order": "antiferromagnetic", "kind_of_order_is_decided_in_this_method": false}, "notes_on_the_results": {"notes": ["The structure was relaxed as a metal's, since r²SCAN+rVV10 leaves it no gap.", "The remaining notes are on the crystal's structure and ground state.", "The magnetic order is undecided, since the lowest states are too close to rank with confidence.", "Spin–orbit coupling takes the ground state's density of states at the Fermi level from 0.11 to 0.14 per eV per atom."]}, "run_times": {"this_property": ["HSE06 single point with band energies, 2 runs (16 atoms, 32 k-points, bands at 5 k-points, spin-polarised): 2.1 to 3.0 min each on 32 vCPUs (Intel Xeon)."]}}